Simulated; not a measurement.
{"series": "Wet etching by HF with HCl, with 3 further water molecules: Si–H, with SiH₃ or OSiH₃ on the centre", "what_changes": "the number of OSiH₃ groups on the centre", "about": "These values are gathered from the members' own records, and the series may have further members that aren't given here. A pair of members is compared in the methods that have both. The methods disagree on it if two put it in opposite orders, each by more than any stated margin, and it's otherwise too close to tell if one is within that margin. Signs are counted likewise. A percentage is null where the mean size is within the margin. Agreement between methods doesn't show that they're right.", "quantities": [{"quantity": "the free-energy barrier at 25 °C, in kJ/mol, as the largest rise from the separate reactants, their complex or an intermediate", "methods_and_checks": ["Each cluster is a free molecule, whose name gives the bond that breaks after a dash, or as atoms 1 and 2 of its SMILES, and one step's rate isn't a film's etch rate. The functionals' values are def2-TZVPD single points by PySCF 2.15.1, in SMD water unless another continuum is named, on B3LYP-D4's structures, which a learned potential proposed, and with B3LYP-D4's vibrations. Any CCSD(T) is Psi4 1.11's DLPNO, with MP2's correction to the basis limit and ωB97M-V's solvation. The separate reactants are the cluster alone, and the etchant with its waters, each at 1 mol/L but for water, which is pure. Every method's barrier is along the path whose top is the lowest found by ωB97M-V, though it may start from a minimum beside that path, and every method's highest free energy is on that same path, which needn't be the lowest by the other methods. These calculations missed their check against measurements. ωB97M-V's barriers are 13 kJ/mol (17%) off on average for molecules in water, and order 49 of 53 clearly different pairs rightly, but its differences are about as far off as the measured ones are large. Against films' etch rates it's 27 kJ/mol (30%) off for Si, Ge and their compounds, and 44 (54%) too low for metals' oxides. It orders only 24 of 35 clear pairs of films rightly, and wrongly makes nitride faster than silica in dilute HF, and Ge slower than Si in H₂O₂.", "The etchant's parts start together, and the cost of bringing them together from a dilute bath is left out."], "members": [{"member": "Si(SiH₃)₃–H", "note": "Direct. Its zero leaves out the coming together of Cl⁻, H₃O⁺ and HF from a dilute bath, whose free energy is +45 kJ/mol by ωB97M-V at 1 mol/L, from three waters round each.", "ωB97M-V": 97.9, "PBE0-D3(BJ)": 102.9, "r²SCAN-D4": 101.4, "LC-ωPBE-D3(BJ)": 99.7, "CCSD(T)": 102.8, "ωB97M-V in C-PCM": 107.8}, {"member": "Si(OSiH₃)₃–H", "note": "Associative. Its zero leaves out the coming together of Cl⁻, H₃O⁺ and HF from a dilute bath, whose free energy is +45 kJ/mol by ωB97M-V at 1 mol/L, from three waters round each.", "ωB97M-V": 85.9, "PBE0-D3(BJ)": 97.2, "r²SCAN-D4": 90.7, "LC-ωPBE-D3(BJ)": 89.8, "ωB97M-V in C-PCM": 93.9}], "agreement": {"margin": 4.0, "all methods": {"on_each_member's_sign": {"agree": 2, "disagree": 0}, "on_each_pair's_order": {"agree": 1, "disagree": 0}}, "PBE0-D3(BJ) against ωB97M-V": {"on_each_member's_sign": {"agree": 2, "disagree": 0}, "on_each_pair's_order": {"agree": 1, "disagree": 0}, "mean_difference": 8.15, "mean_absolute_difference_as_percent_of_the_mean_size": 8.9, "mean_absolute_difference_in_changes_between_members_as_percent_of_their_mean_size": 52.5}, "r²SCAN-D4 against ωB97M-V": {"on_each_member's_sign": {"agree": 2, "disagree": 0}, "on_each_pair's_order": {"agree": 1, "disagree": 0}, "mean_difference": 4.15, "mean_absolute_difference_as_percent_of_the_mean_size": 4.5, "mean_absolute_difference_in_changes_between_members_as_percent_of_their_mean_size": 10.8}, "LC-ωPBE-D3(BJ) against ωB97M-V": {"on_each_member's_sign": {"agree": 2, "disagree": 0}, "on_each_pair's_order": {"agree": 1, "disagree": 0}, "mean_difference": 2.85, "mean_absolute_difference_as_percent_of_the_mean_size": 3.1, "mean_absolute_difference_in_changes_between_members_as_percent_of_their_mean_size": 17.5}, "ωB97M-V in C-PCM against ωB97M-V": {"on_each_member's_sign": {"agree": 2, "disagree": 0}, "on_each_pair's_order": {"agree": 1, "disagree": 0}, "mean_difference": 8.95, "mean_absolute_difference_as_percent_of_the_mean_size": 9.7, "mean_absolute_difference_in_changes_between_members_as_percent_of_their_mean_size": 15.8}}}, {"quantity": "the path's highest free energy above the separate reactants at 25 °C, in kJ/mol", "methods_and_checks": ["Each cluster is a free molecule, whose name gives the bond that breaks after a dash, or as atoms 1 and 2 of its SMILES, and one step's rate isn't a film's etch rate. The functionals' values are def2-TZVPD single points by PySCF 2.15.1, in SMD water unless another continuum is named, on B3LYP-D4's structures, which a learned potential proposed, and with B3LYP-D4's vibrations. Any CCSD(T) is Psi4 1.11's DLPNO, with MP2's correction to the basis limit and ωB97M-V's solvation. The separate reactants are the cluster alone, and the etchant with its waters, each at 1 mol/L but for water, which is pure. Every method's barrier is along the path whose top is the lowest found by ωB97M-V, though it may start from a minimum beside that path, and every method's highest free energy is on that same path, which needn't be the lowest by the other methods. These calculations missed their check against measurements. ωB97M-V's barriers are 13 kJ/mol (17%) off on average for molecules in water, and order 49 of 53 clearly different pairs rightly, but its differences are about as far off as the measured ones are large. Against films' etch rates it's 27 kJ/mol (30%) off for Si, Ge and their compounds, and 44 (54%) too low for metals' oxides. It orders only 24 of 35 clear pairs of films rightly, and wrongly makes nitride faster than silica in dilute HF, and Ge slower than Si in H₂O₂.", "The etchant's parts start together, and the cost of bringing them together from a dilute bath is left out."], "members": [{"member": "Si(SiH₃)₃–H", "ωB97M-V": 97.9, "PBE0-D3(BJ)": 102.9, "r²SCAN-D4": 101.4, "LC-ωPBE-D3(BJ)": 99.7, "CCSD(T)": 102.8, "ωB97M-V in C-PCM": 107.8}, {"member": "Si(OSiH₃)₃–H", "ωB97M-V": 85.9, "PBE0-D3(BJ)": 97.2, "r²SCAN-D4": 90.7, "LC-ωPBE-D3(BJ)": 89.8, "ωB97M-V in C-PCM": 93.9}], "agreement": {"margin": 4.0, "all methods": {"on_each_member's_sign": {"agree": 2, "disagree": 0}, "on_each_pair's_order": {"agree": 1, "disagree": 0}}, "PBE0-D3(BJ) against ωB97M-V": {"on_each_member's_sign": {"agree": 2, "disagree": 0}, "on_each_pair's_order": {"agree": 1, "disagree": 0}, "mean_difference": 8.15, "mean_absolute_difference_as_percent_of_the_mean_size": 8.9, "mean_absolute_difference_in_changes_between_members_as_percent_of_their_mean_size": 52.5}, "r²SCAN-D4 against ωB97M-V": {"on_each_member's_sign": {"agree": 2, "disagree": 0}, "on_each_pair's_order": {"agree": 1, "disagree": 0}, "mean_difference": 4.15, "mean_absolute_difference_as_percent_of_the_mean_size": 4.5, "mean_absolute_difference_in_changes_between_members_as_percent_of_their_mean_size": 10.8}, "LC-ωPBE-D3(BJ) against ωB97M-V": {"on_each_member's_sign": {"agree": 2, "disagree": 0}, "on_each_pair's_order": {"agree": 1, "disagree": 0}, "mean_difference": 2.85, "mean_absolute_difference_as_percent_of_the_mean_size": 3.1, "mean_absolute_difference_in_changes_between_members_as_percent_of_their_mean_size": 17.5}, "ωB97M-V in C-PCM against ωB97M-V": {"on_each_member's_sign": {"agree": 2, "disagree": 0}, "on_each_pair's_order": {"agree": 1, "disagree": 0}, "mean_difference": 8.95, "mean_absolute_difference_as_percent_of_the_mean_size": 9.7, "mean_absolute_difference_in_changes_between_members_as_percent_of_their_mean_size": 15.8}}}]}